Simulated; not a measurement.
{"material": "I-42d ZnSnP₂(110) on Fddd Ag₂SO₄(011)", "family": "junctions of semiconductors and insulators", "design": {"substrate": "Ag2SO4", "film": "ZnSnP2", "fit": 1}, "method": "One abrupt interface between two stoichiometric slabs in vacuum, at 0 K, with the film strained to the substrate. Indices are on the axes of each space group's standard setting. Each crystal was relaxed beforehand in r²SCAN+rVV10 in VASP. The learned potential PET-MAD ranked its faces and endings, and with D3 chose the arrangement, and but for magnetic metals and some other magnets set the film's thinning and inner displacements and each slab's far face, which DFT holds as they are. r²SCAN+rVV10 in our DFT code (PAW, 480 eV, dipole correction) relaxed up to 6 Å on each side of the interface, and the same atoms of each slab alone, for up to three pairs of endings. The values are those of the pair with the highest work of separation less the cost of its two cuts, which is the potential's less what the bare slabs gain in DFT. Band edges are those of the unstrained bulk crystals in HSE06, plus any spin–orbit shift from r²SCAN in VASP, lined up by the atoms' potentials in each slab's middle, and followed to the interface along any field there.", "check_against_measurements": {"summary": "The valence offsets were compared with published measurements on 103 pairs, whatever face was measured, and the conduction offsets on 40, many of them derived from measured gaps. They were 0.91 and 0.93 eV off (root mean square). Half of the valence offsets were within 0.38 eV, but 19 missed by over 1 eV, and the worst by 3.9 eV. Sorted afterwards, those with a face that is said to be made neutral by a partly filled plane, or with a warning of a field, did no better than predicting no change, and those with a gap of over 6 eV were about 1.2 eV off. The work and the dipole are unchecked. About a fifth of the library was added after this comparison: most of its magnets, ordered alloys and semimetals, every crystal of over 24 atoms, and those with Pr, Nd or a noble gas.", "properties": {"valence offset": {"bar": "missed, with a mean error in a change of 0.92 eV, against a bar of 0.35 and 1.76 for predicting no change", "least_change_taken_as_resolved": "0.95 eV"}, "conduction offset": {"bar": "missed, with a mean error in a change of 0.70 eV, against a bar of 0.35 and 1.42 for predicting no change", "least_change_taken_as_resolved": "0.95 eV"}}}, "known_limit": "Our DFT code often warns that a k-mesh, which is shifted off Γ, lacks the crystal's symmetry. For 107 bulk crystals with that warning, the HSE06 gaps were within 0.1 eV of VASP's. Its effect on the slabs is untested.", "warnings": ["Nothing tests how far the two crystals would react in time, or whether this interface could be grown. Other faces, endings or oxygen contents can give very different values."], "caution": "Some of these results are doubtful; see the notes after them.", "substrate": {"formula": "Ag2SO4", "space_group": "Fddd", "lattice_lengths_A": [5.774, 10.155, 12.617], "face": "(011)", "cells_in_the_ending": 1, "outer_planes_before_relaxing": "Ag₂O₂, S₂O₄ at 1.4 Å, Ag₂O₂ at 2.8 Å", "on_the_relaxed_bare_face": "each element's outermost atom lies at a depth of 0.0 Å for O, 0.4 Å for Ag and 1.2 Å for S", "hse06_gap_eV": 3.16, "r2scan_rvv10_gap_without_spin_orbit_coupling_eV": 1.77, "spin_orbit_coupling_included": true, "bare_ionisation_energy_eV": 7.05, "bare_electron_affinity_eV": 3.88}, "film": {"formula": "ZnSnP2", "space_group": "I-42d", "lattice_lengths_A": [5.631, 5.631, 11.285], "face": "(110)", "cells_in_the_ending": 1, "outer_planes_before_relaxing": "ZnSnP₂, ZnSnP₂ at 2.1 Å", "on_the_relaxed_bare_face": "each element's outermost atom lies at a depth of 0.0 Å for P, 0.6 Å for Sn and 0.7 Å for Zn", "note": "The lattice lengths are the unstrained crystal's, and the bare levels the strained film's.", "hse06_gap_eV": 1.72, "r2scan_rvv10_gap_without_spin_orbit_coupling_eV": 1.29, "spin_orbit_coupling_included": true, "bare_ionisation_energy_eV": 5.65, "bare_electron_affinity_eV": 3.94}, "fit": "2 cells of ZnSnP₂(110) on 2 of Ag₂SO₄(011), with [1-10] along [01-1], in 93.5 Å² and 236 atoms; the film is strained by +2.3% and +1.7% in the plane and −1.1% along its normal", "values": {"valence_offset_eV": 1.54, "conduction_offset_eV": 0.09, "work_of_separation_J_per_m2": 1.2, "shortest_distance_across_A": 2.08, "interface_dipole_eV": 0.15, "alignment": "between types I and II, as the two conduction edges are nearly level"}, "standard_errors": {}, "definitions": {"valence_offset_eV": "The film's valence edge less the substrate's.", "conduction_offset_eV": "The film's conduction edge less the substrate's.", "work_of_separation_J_per_m2": "The energy to part the interface into two relaxed slabs, with the film still strained.", "shortest_distance_across_A": "The shortest distance between an atom of the substrate and one of the film.", "interface_dipole_eV": "How far joining raises the film's levels against the substrate's, from where a common vacuum level puts them."}, "search": ["the learned potential PET-MAD, with D3's dispersion, relaxed 32 placings, and has a work of separation of 1.18 J/m² for this one", "Ag₂SO₄ ends, before relaxing and in one cell of its face, in Ag₂O₂, S₂O₄ at 1.4 Å, Ag₂O₂ at 2.8 Å", "ZnSnP₂ ends, before relaxing and in one cell of its face, in ZnSnP₂, ZnSnP₂ at 2.1 Å"], "other_endings": [], "bonding": "shortest distance across 2.08 Å (Zn–O, the film's atom first); contacts within 1.17 times their covalent radii and 0.7 Å of both atoms' shortest: Zn–O 2.1 per nm² at 2.08–2.16 Å, Sn–O 2.1 per nm² at 2.13–2.18 Å, P–Ag 4.3 per nm² at 2.29–2.36 Å", "structure": {"cell_A": [[0.0, 8.098, 0.0], [-11.549, 0.0, 0.0], [0.0, 0.0, 56.0]], "symbols": "Ag Ag O O O O S S O O O O Ag Ag Ag Ag O O O O S S O O O O Ag Ag Ag Ag O O O O S S O O O O Ag Ag Ag Ag O O O O S S O O O O Ag Ag Ag Ag O O O O S S O O O O Ag Ag Ag Ag O O O O S S O O O O Ag Ag Ag Ag O O O O S S O O O O Ag Ag Ag Ag O O O O S S O O O O Ag Ag Ag Ag O O O O S S O O O O Ag Ag Ag Ag O O O O S S O O O O Ag Ag P Zn Sn P P Zn Sn P P Zn Sn P P Zn Sn P P Zn Sn P P Zn Sn P P Zn Sn P P Zn Sn P P Zn Sn P P Zn Sn P P Zn Sn P P Zn Sn P P Zn Sn P P Zn Sn P P Zn Sn P P Zn Sn P P Zn Sn P P Zn Sn P P Zn Sn P P Zn Sn P P Zn Sn P P Zn Sn P P Zn Sn P P Zn Sn P", "substrate_atoms": 140, "positions_from_the_learned_potential_A": [[-4.23, 1.27, 7.29], [-0.12, 5.32, 7.28], [-2.26, 0.46, 6.92], [-2.09, 4.51, 6.92], [-3.85, 5.9, 7.87], [-0.5, 1.86, 7.86], [-1.36, 0.64, 8.06], [-2.99, 4.69, 8.06], [-0.47, 7.56, 8.21], [-3.88, 3.51, 8.22], [-2.21, 4.87, 9.33], [-2.13, 0.82, 9.33], [-0.17, 3.49, 9.59], [-4.18, 7.54, 9.59], [-1.41, 6.72, 10.58], [-2.93, 2.67, 10.58], [-5.18, 5.38, 10.88], [-4.92, 1.33, 10.88], [-0.84, 2.67, 11.95], [-3.49, 6.72, 11.95], [-4.33, 5.5, 12.09], [-0.0, 1.45, 12.09], [-3.49, 4.29, 12.23], [-0.84, 0.24, 12.23], [-4.93, 1.58, 13.31], [-5.17, 5.63, 13.31], [-2.89, 0.3, 13.53], [-1.44, 4.35, 13.53], [-4.33, 3.47, 14.61], [-0.0, 7.52, 14.61], [-2.29, 2.19, 14.83], [-2.04, 6.24, 14.83], [-3.73, 7.58, 15.91], [-0.6, 3.53, 15.91], [-1.44, 2.32, 16.05], [-2.89, 6.37, 16.05], [-0.6, 1.11, 16.19], [-3.73, 5.15, 16.19], [-2.04, 6.49, 17.26], [-2.29, 2.44, 17.26], [-0.0, 5.21, 17.48], [-4.33, 1.16, 17.48], [-1.44, 0.29, 18.57], [-2.89, 4.34, 18.57], [-5.17, 7.11, 18.79], [-4.93, 3.06, 18.79], [-0.84, 4.4, 19.87], [-3.49, 0.35, 19.87], [-4.33, 7.23, 20.0], [-0.0, 3.18, 20.0], [-3.49, 6.02, 20.14], [-0.84, 1.97, 20.14], [-4.92, 3.3, 21.21], [-5.19, 7.36, 21.22], [-2.8, 2.07, 21.48], [-1.56, 6.28, 21.41], [-4.61, 5.31, 22.51], [-11.12, 1.17, 22.53], [-2.82, 3.93, 23.02], [-1.65, 0.04, 23.03], [-3.49, 1.22, 24.08], [-0.95, 5.32, 23.65], [-1.7, 4.05, 23.96], [-2.66, 0.01, 24.11], [-0.8, 2.89, 23.76], [-3.48, 6.89, 24.02], [-1.89, 8.09, 25.45], [-2.12, 4.11, 25.38], [-5.65, 6.28, 25.44], [-5.86, 1.25, 25.73], [-10.01, 1.27, 7.29], [-5.89, 5.32, 7.28], [-8.04, 0.46, 6.92], [-7.87, 4.51, 6.92], [-9.63, 5.9, 7.87], [-6.28, 1.86, 7.86], [-7.13, 0.64, 8.06], [-8.77, 4.69, 8.06], [-6.25, 7.56, 8.21], [-9.65, 3.51, 8.22], [-7.99, 4.87, 9.33], [-7.91, 0.82, 9.33], [-5.95, 3.49, 9.59], [-9.95, 7.54, 9.59], [-7.18, 6.72, 10.58], [-8.7, 2.67, 10.58], [-10.96, 5.38, 10.88], [-10.7, 1.33, 10.88], [-6.62, 2.67, 11.95], [-9.26, 6.72, 11.95], [-10.1, 5.5, 12.09], [-5.77, 1.45, 12.09], [-9.26, 4.29, 12.23], [-6.62, 0.24, 12.23], [-10.7, 1.58, 13.31], [-10.95, 5.63, 13.31], [-8.66, 0.3, 13.53], [-7.22, 4.35, 13.53], [-10.1, 3.47, 14.61], [-5.77, 7.52, 14.61], [-8.06, 2.19, 14.83], [-7.82, 6.24, 14.83], [-9.51, 7.58, 15.91], [-6.37, 3.53, 15.91], [-7.22, 2.32, 16.05], [-8.66, 6.37, 16.05], [-6.37, 1.11, 16.19], [-9.51, 5.15, 16.19], [-7.82, 6.49, 17.26], [-8.06, 2.44, 17.26], [-5.77, 5.21, 17.48], [-10.1, 1.16, 17.48], [-7.22, 0.29, 18.57], [-8.66, 4.34, 18.57], [-10.95, 7.11, 18.79], [-10.7, 3.06, 18.79], [-6.62, 4.4, 19.87], [-9.26, 0.35, 19.87], [-10.1, 7.23, 20.0], [-5.77, 3.18, 20.0], [-9.26, 6.02, 20.14], [-6.62, 1.97, 20.14], [-10.68, 3.3, 21.21], [-10.96, 7.34, 21.22], [-8.54, 2.1, 21.49], [-7.32, 6.18, 21.43], [-10.3, 5.24, 22.51], [-5.36, 1.22, 22.58], [-8.54, 3.8, 23.22], [-7.4, 8.05, 23.0], [-9.25, 1.16, 23.99], [-6.7, 5.26, 23.7], [-7.39, 3.99, 24.1], [-8.44, 8.03, 24.05], [-6.46, 2.86, 24.03], [-9.25, 6.82, 23.99], [-7.7, 8.03, 25.4], [-7.81, 4.2, 25.53], [-11.38, 6.02, 25.42], [-11.24, 2.29, 25.5], [-7.18, 0.06, 49.03], [-0.26, 6.14, 48.47], [-6.05, 5.99, 48.47], [-1.48, 8.03, 49.08], [-4.2, 1.94, 47.0], [-2.73, 0.02, 47.03], [-2.81, 4.06, 46.93], [-4.18, 6.19, 46.84], [-1.34, 0.09, 45.05], [-5.68, 6.09, 44.93], [-11.45, 6.07, 44.94], [-7.11, 8.02, 44.86], [-4.21, 5.99, 43.06], [-2.78, 4.05, 42.98], [-2.79, 0.0, 42.98], [-4.21, 2.12, 42.9], [-7.09, 0.09, 41.09], [-11.44, 6.08, 41.01], [-5.67, 6.07, 41.01], [-1.32, 8.02, 40.93], [-4.21, 1.94, 39.12], [-2.78, 0.0, 39.04], [-2.79, 4.05, 39.04], [-4.21, 6.16, 38.96], [-1.32, 0.09, 37.16], [-5.67, 6.08, 37.07], [-11.45, 6.07, 37.07], [-7.1, 8.02, 36.99], [-4.21, 5.99, 35.19], [-2.78, 4.05, 35.1], [-2.79, 0.0, 35.1], [-4.21, 2.12, 35.02], [-7.09, 0.09, 33.22], [-11.44, 6.08, 33.13], [-5.67, 6.07, 33.13], [-1.32, 8.02, 33.05], [-4.2, 1.95, 31.28], [-2.78, 0.01, 31.15], [-2.78, 4.05, 31.14], [-4.19, 6.17, 31.11], [-1.29, 0.11, 29.26], [-5.63, 6.1, 29.22], [-11.48, 6.07, 29.24], [-7.05, 8.02, 29.11], [-4.29, 6.03, 27.32], [-2.94, 4.14, 27.24], [-2.92, 8.06, 27.34], [-4.2, 2.11, 27.19], [-1.41, 4.11, 49.03], [-6.03, 2.09, 48.47], [-0.27, 1.94, 48.47], [-7.25, 3.98, 49.08], [-9.97, 5.99, 47.0], [-8.51, 4.06, 47.03], [-8.58, 0.01, 46.93], [-9.95, 2.14, 46.84], [-7.11, 4.14, 45.05], [-11.45, 2.04, 44.93], [-5.68, 2.02, 44.94], [-1.34, 3.97, 44.86], [-9.98, 1.94, 43.06], [-8.56, 0.0, 42.98], [-8.56, 4.05, 42.98], [-9.98, 6.16, 42.9], [-1.32, 4.14, 41.09], [-5.67, 2.03, 41.01], [-11.45, 2.03, 41.01], [-7.1, 3.97, 40.93], [-9.98, 5.99, 39.12], [-8.56, 4.05, 39.04], [-8.56, 0.0, 39.04], [-9.98, 2.12, 38.96], [-7.09, 4.14, 37.16], [-11.44, 2.03, 37.07], [-5.67, 2.03, 37.07], [-1.32, 3.97, 36.99], [-9.98, 1.94, 35.19], [-8.56, 0.0, 35.1], [-8.56, 4.05, 35.1], [-9.98, 6.16, 35.02], [-1.32, 4.14, 33.22], [-5.67, 2.03, 33.13], [-11.45, 2.03, 33.13], [-7.1, 3.97, 33.05], [-9.98, 5.99, 31.27], [-8.54, 4.06, 31.15], [-8.56, 0.01, 31.14], [-9.98, 2.13, 31.1], [-7.05, 4.16, 29.27], [-11.44, 2.05, 29.21], [-5.66, 2.03, 29.23], [-1.34, 3.96, 29.05], [-10.0, 1.88, 27.38], [-8.6, 0.02, 27.3], [-8.76, 3.99, 27.41], [-9.97, 6.18, 27.25]], "relaxed_positions_A": [[-4.23, 1.27, 7.29], [-0.12, 5.32, 7.28], [-2.26, 0.46, 6.92], [-2.09, 4.51, 6.92], [-3.85, 5.9, 7.87], [-0.5, 1.86, 7.86], [-1.36, 0.64, 8.06], [-2.99, 4.69, 8.06], [-0.47, 7.56, 8.21], [-3.88, 3.51, 8.22], [-2.21, 4.87, 9.33], [-2.13, 0.82, 9.33], [-0.17, 3.49, 9.59], [-4.18, 7.54, 9.59], [-1.41, 6.72, 10.58], [-2.93, 2.67, 10.58], [-5.18, 5.38, 10.88], [-4.92, 1.33, 10.88], [-0.84, 2.67, 11.95], [-3.49, 6.72, 11.95], [-4.33, 5.5, 12.09], [0.0, 1.45, 12.09], [-3.49, 4.29, 12.23], [-0.84, 0.24, 12.23], [-4.93, 1.58, 13.31], [-5.17, 5.63, 13.31], [-2.89, 0.3, 13.53], [-1.44, 4.35, 13.53], [-4.33, 3.47, 14.61], [0.0, 7.52, 14.61], [-2.29, 2.19, 14.83], [-2.04, 6.24, 14.83], [-3.73, 7.58, 15.91], [-0.6, 3.53, 15.91], [-1.44, 2.32, 16.05], [-2.89, 6.37, 16.05], [-0.6, 1.11, 16.19], [-3.73, 5.15, 16.19], [-2.04, 6.49, 17.26], [-2.29, 2.44, 17.26], [0.0, 5.21, 17.48], [-4.33, 1.16, 17.48], [-1.44, 0.29, 18.57], [-2.89, 4.34, 18.57], [-5.17, 7.11, 18.79], [-4.93, 3.06, 18.79], [-0.84, 4.4, 19.87], [-3.49, 0.35, 19.87], [-4.33, 7.23, 20.0], [0.0, 3.18, 20.0], [-3.49, 6.02, 20.14], [-0.84, 1.97, 20.14], [-4.92, 3.31, 21.21], [-5.19, 7.36, 21.21], [-2.8, 2.01, 21.51], [-1.55, 6.22, 21.43], [-4.63, 5.3, 22.57], [-11.15, 1.18, 22.55], [-2.77, 3.95, 22.87], [-1.63, -0.01, 23.01], [-3.46, 1.24, 24.02], [-0.95, 5.32, 23.66], [-1.73, 4.05, 23.91], [-2.67, -0.01, 24.07], [-0.82, 2.89, 23.74], [-3.52, 6.9, 23.97], [-1.91, 8.06, 25.41], [-2.27, 4.09, 25.27], [-5.76, 6.43, 25.45], [-5.89, 1.32, 25.7], [-10.01, 1.27, 7.29], [-5.89, 5.32, 7.28], [-8.04, 0.46, 6.92], [-7.87, 4.51, 6.92], [-9.63, 5.9, 7.87], [-6.28, 1.86, 7.86], [-7.13, 0.64, 8.06], [-8.77, 4.69, 8.06], [-6.25, 7.56, 8.21], [-9.65, 3.51, 8.22], [-7.99, 4.87, 9.33], [-7.91, 0.82, 9.33], [-5.95, 3.49, 9.59], [-9.95, 7.54, 9.59], [-7.18, 6.72, 10.58], [-8.7, 2.67, 10.58], [-10.96, 5.38, 10.88], [-10.7, 1.33, 10.88], [-6.62, 2.67, 11.95], [-9.26, 6.72, 11.95], [-10.1, 5.5, 12.09], [-5.77, 1.45, 12.09], [-9.26, 4.29, 12.23], [-6.62, 0.24, 12.23], [-10.7, 1.58, 13.31], [-10.95, 5.63, 13.31], [-8.66, 0.3, 13.53], [-7.22, 4.35, 13.53], [-10.1, 3.47, 14.61], [-5.77, 7.52, 14.61], [-8.06, 2.19, 14.83], [-7.82, 6.24, 14.83], [-9.51, 7.58, 15.91], [-6.37, 3.53, 15.91], [-7.22, 2.32, 16.05], [-8.66, 6.37, 16.05], [-6.37, 1.11, 16.19], [-9.51, 5.15, 16.19], [-7.82, 6.49, 17.26], [-8.06, 2.44, 17.26], [-5.77, 5.21, 17.48], [-10.1, 1.16, 17.48], [-7.22, 0.29, 18.57], [-8.66, 4.34, 18.57], [-10.95, 7.11, 18.79], [-10.7, 3.06, 18.79], [-6.62, 4.4, 19.87], [-9.26, 0.35, 19.87], [-10.1, 7.23, 20.0], [-5.77, 3.18, 20.0], [-9.26, 6.02, 20.14], [-6.62, 1.97, 20.14], [-10.68, 3.3, 21.21], [-10.96, 7.35, 21.21], [-8.52, 2.1, 21.56], [-7.31, 6.1, 21.45], [-10.32, 5.25, 22.51], [-5.36, 1.18, 22.6], [-8.67, 3.79, 23.39], [-7.41, 7.98, 22.93], [-9.22, 1.14, 23.9], [-6.74, 5.23, 23.68], [-7.41, 3.97, 24.12], [-8.44, 8.0, 24.0], [-6.52, 2.82, 23.91], [-9.28, 6.81, 23.96], [-7.69, 8.02, 25.34], [-7.62, 4.14, 25.6], [-11.45, 6.08, 25.44], [-11.23, 2.28, 25.45], [-7.15, 0.04, 49.01], [-0.23, 6.13, 48.44], [-6.02, 5.98, 48.45], [-1.44, 8.02, 49.06], [-4.17, 1.92, 46.98], [-2.7, 0.0, 47.01], [-2.78, 4.05, 46.91], [-4.15, 6.18, 46.81], [-1.31, 0.08, 45.03], [-5.65, 6.07, 44.91], [-11.42, 6.06, 44.92], [-7.08, 8.01, 44.83], [-4.18, 5.98, 43.04], [-2.75, 4.04, 42.96], [-2.76, -0.01, 42.96], [-4.18, 2.1, 42.88], [-7.06, 0.08, 41.07], [-11.41, 6.07, 40.99], [-5.64, 6.06, 40.99], [-1.29, 8.01, 40.9], [-4.18, 1.93, 39.1], [-2.75, -0.01, 39.02], [-2.76, 4.04, 39.02], [-4.18, 6.15, 38.94], [-1.29, 0.08, 37.13], [-5.64, 6.07, 37.05], [-11.42, 6.06, 37.05], [-7.07, 8.01, 36.97], [-4.18, 5.98, 35.16], [-2.75, 4.04, 35.08], [-2.76, -0.01, 35.08], [-4.18, 2.1, 35.0], [-7.06, 0.08, 33.19], [-11.41, 6.07, 33.11], [-5.64, 6.06, 33.11], [-1.29, 8.01, 33.03], [-4.16, 1.93, 31.25], [-2.74, -0.0, 31.13], [-2.75, 4.04, 31.12], [-4.16, 6.15, 31.07], [-1.27, 0.09, 29.23], [-5.59, 6.08, 29.19], [-11.45, 6.06, 29.22], [-7.03, 7.99, 29.08], [-4.3, 5.99, 27.24], [-2.93, 4.11, 27.25], [-2.93, 8.03, 27.34], [-4.2, 2.09, 27.15], [-1.38, 4.09, 49.01], [-6.0, 2.08, 48.44], [-0.24, 1.93, 48.45], [-7.22, 3.97, 49.06], [-9.94, 5.97, 46.98], [-8.48, 4.05, 47.01], [-8.55, -0.0, 46.91], [-9.92, 2.13, 46.81], [-7.08, 4.13, 45.03], [-11.42, 2.03, 44.91], [-5.65, 2.01, 44.92], [-1.31, 3.96, 44.83], [-9.95, 1.93, 43.04], [-8.53, -0.01, 42.96], [-8.53, 4.04, 42.96], [-9.95, 6.15, 42.88], [-1.29, 4.13, 41.07], [-5.64, 2.02, 40.99], [-11.42, 2.01, 40.99], [-7.07, 3.96, 40.9], [-9.95, 5.98, 39.1], [-8.53, 4.04, 39.02], [-8.53, -0.01, 39.02], [-9.95, 2.1, 38.94], [-7.06, 4.13, 37.13], [-11.41, 2.02, 37.05], [-5.64, 2.01, 37.05], [-1.29, 3.96, 36.97], [-9.95, 1.93, 35.16], [-8.53, -0.01, 35.08], [-8.53, 4.04, 35.08], [-9.95, 6.15, 35.0], [-1.29, 4.13, 33.19], [-5.64, 2.02, 33.11], [-11.42, 2.01, 33.11], [-7.07, 3.96, 33.03], [-9.95, 5.97, 31.25], [-8.51, 4.04, 31.14], [-8.54, -0.01, 31.13], [-9.95, 2.11, 31.07], [-7.03, 4.15, 29.25], [-11.4, 2.03, 29.18], [-5.64, 2.02, 29.21], [-1.31, 3.94, 29.01], [-9.98, 1.85, 27.31], [-8.58, -0.01, 27.31], [-8.73, 3.96, 27.41], [-9.95, 6.15, 27.21]], "largest_force_eV_per_A": 0.074}, "notes_on_the_results": {"warnings": ["The joined cell has rearranged, moving an atom of Ag in Ag₂SO₄ by 2.2 Å, and another search could end elsewhere."]}, "run_times": ["structure search with the learned potential PET-MAD and D3 (236 atoms): 1,108 s on 16 vCPUs (AMD EPYC).", "r²SCAN+rVV10 potentials and edges of a bulk crystal in our DFT code, 2 runs (8 to 14 atoms): 7 s each on 16 vCPUs (AMD EPYC).", "HSE06 band edges of a bulk crystal in our DFT code, 2 runs (8 to 14 atoms): 9 to 24 s each on 16 vCPUs (AMD EPYC).", "r²SCAN+rVV10 relaxation of a slab in our DFT code, 3 runs (96 to 236 atoms): 57 to 1,254 s each on 16 vCPUs (AMD EPYC, Intel Xeon).", "r²SCAN+rVV10 single point of a slab in our DFT code, 3 runs (96 to 236 atoms): 47 to 344 s each on 16 vCPUs (AMD EPYC)."]}